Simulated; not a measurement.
{"title": "Native point defects in Zr4Al3", "crystal": {"formula": "Zr4Al3", "structure": "space group P6/mmm", "space group": "P6/mmm (191)", "r²SCAN conventional cell's edges in Å, and its angles": [5.443, 5.443, 5.382, 90.0, 90.0, 120.0]}, "method": "Plane-wave PAW DFT in our DFT code, in a periodic cell of 112 sites, at the perfect crystal's lattice at 0 K, with no spin–orbit coupling or zero-point energy. The learned potential PET-MAD proposed the starting structures, and gives none of the values. Structures and vibrations are r²SCAN's, without spin, with 0.25 eV of Gaussian smearing and k-points about 0.19 Å⁻¹ apart. Energies are single points on an interpolated mesh that is three times as fine, extrapolated from 0.15 eV of smearing to none, each with a search for lower electronic and magnetic states at 0.33 Å⁻¹. PBEsol and RPBE take those structures, scaled to their own volumes of the crystal. The smooth cutoff's middle is 360 eV in r²SCAN and 360 eV in the others. Each energy is corrected to zero pressure, by r²SCAN's stress and bulk modulus. The vibrations of 6 higher forms were run separately, in 80 minutes on an H100, and aren't among its listed runs.", "lab_check": "This method missed its lab check. The main method differed from the measured values of 12 energies of vacancies' formation and migration by 12% on average; 5 elements' activation energies of self-diffusion by 3% on average; 5 elements' diffusion coefficients at high temperatures by a factor of 6.9 on average (all too low); 7 tracers' activation energies in compounds by 27% on average (5 too high); and 4 tracers' diffusion coefficients in compounds by a factor of 110 on average (all too low). Those are in Al, Co, Cu, Mo, MoSi2, Ni2Si, Ni3Al, NiAl, TiAl and W, and we found no firm value for Ru, Rh or Ir. Only the compounds' tracers were outside our limits. Compounds were taken as exactly stoichiometric, though a slight excess of one element can move their energies by more than these misses.", "our_tests": "In r²SCAN, in five or six crystals of high symmetry, cells of over twice the size moved 24 single defects' formation energies by 2% on average (0.13 eV at most), and 10 vacancies' barriers by 2% (0.08 eV). One of those cells' 9 searches for an interstitial missed its lowest form, by 0.2 eV. Denser k-points moved such energies by under 1% on average, and prefactors by up to threefold. A second search, on another potential, repeated 20 of 20 defects' barriers, and VASP's single points differed on 13 by under 1% on average (0.04 eV at most). A search can still miss a lower form or route. ", "about": "Defects are dilute and in equilibrium, which a real film may be far from at 400 °C or less. All methods take their entropies from r²SCAN's classical harmonic vibrations, with any under 1.0 THz raised to that, and with an even thermal expansion to first order. Electrons' and spins' entropies are left out. A compound's formation energies are effective ones: the slope of the Arrhenius plot of a defect's number at 300 °C, at a fixed composition, which is about zero for the defect that holds an excess. An excess of either element is held in solution, though a real crystal may shed it as another phase. Lengths are in Å, volumes in Å³, charges in e and moments in μB. Directions have three indices. Bader charges are rough, and are left out where the program found their basins unstable.", "search": "Each unlike site's vacancy or antisite was shaken, and an extra atom was tried in the holes and as dumbbells. DFT relaxed the lowest few of each. A compound's vacancy may fall lower by taking in an atom of the other element, which isn't sought here.", "supercell": [[5.443, -9.4276, 0.0], [-5.443, -9.4276, 0.0], [0.0, 0.0, -21.5278]], "perfect crystal, in r²SCAN": {"Al": {"mean Bader charge": -0.84, "mean Bader volume": 20.6}, "Zr": {"mean Bader charge": 0.63, "mean Bader volume": 19.05}}, "sets of far-apart defects that keep the composition, eV": {"the vacancies of one formula unit": {"r²SCAN": 15.58, "PBEsol": 15.15, "RPBE": 13.87}, "one antisite of each kind": {"r²SCAN": 3.17, "PBEsol": 2.82, "RPBE": 2.83}, "Zr's vacancy and interstitial": {"r²SCAN": 7.51, "PBEsol": 7.01, "RPBE": 6.94}, "Al's vacancy and interstitial": {"r²SCAN": 6.4, "PBEsol": 6.13, "RPBE": 5.85}}, "defects": [{"defect": "Al vacancy", "stoichiometric": {"effective formation energy, eV": {"r²SCAN": 2.11, "PBEsol": 2.05, "RPBE": 1.91}, "log10 of its share of the sites at 400 °C": {"r²SCAN": -15.6, "PBEsol": -15.2, "RPBE": -14.1}}, "0.2 at.% more Al": {"effective formation energy, eV": {"r²SCAN": 3.02, "PBEsol": 2.86, "RPBE": 2.72}, "log10 of its share of the sites at 400 °C": {"r²SCAN": -20.3, "PBEsol": -19.1, "RPBE": -18.0}}, "0.2 at.% more Zr": {"effective formation energy, eV": {"r²SCAN": 1.2, "PBEsol": 1.24, "RPBE": 1.09}, "log10 of its share of the sites at 400 °C": {"r²SCAN": -10.9, "PBEsol": -11.2, "RPBE": -10.1}}, "r²SCAN relaxation volume": -3.1, "in r²SCAN": {"parts": [{"part": "Al vacancy", "neighbours": {"Al": "4 at 2.67", "Zr": "4 at 3.11, 4 at 3.13"}, "neighbours in the perfect cell": {"Al": "4 at 2.72", "Zr": "4 at 3.06, 4 at 3.12"}, "neighbours' mean Bader charges": {"Al": -0.91, "Zr": 0.55}}]}, "structure": {"elements, in order": "Al47Zr64", "positions": [[2.7384, -9.4238, -16.1458], [1.3132, -7.0885, -16.1458], [-1.3608, -7.0706, -10.7725], [2.7218, -9.4279, -10.7684], [1.3592, -7.0715, -10.7647], [-1.3604, -7.0706, -5.3819], [2.7218, -9.4274, -5.3819], [1.3613, -7.0706, -5.3819], [-1.3608, -7.0709, 0.0087], [2.7218, -9.4281, 0.0046], [1.3592, -7.0718, 0.0009], [1.3603, -11.7846, -16.1458], [-0.0394, -4.7458, -16.1458], [-1.3491, -2.3439, -16.1458], [1.3607, -11.7844, -10.7704], [-0.0016, -4.7146, -10.7647], [-1.3609, -2.3564, -10.7685], [1.3611, -11.7844, -5.3819], [0.0005, -4.7136, -5.3819], [-1.3604, -2.357, -5.3819], [1.3608, -11.7846, 0.0066], [-0.0016, -4.7148, 0.0009], [-1.3609, -2.3566, 0.0046], [1.3603, -2.357, -16.1458], [-0.0179, -14.1454, -16.1458], [-1.3733, -11.7977, -16.1458], [1.3607, -2.3569, -10.7704], [-0.0004, -14.1409, -10.7684], [-1.3607, -11.7849, -10.7685], [1.3611, -2.3569, -5.3819], [0.0005, -14.1414, -5.3819], [-1.3604, -11.7842, -5.3819], [1.3607, -2.3571, 0.0066], [-0.0003, -14.1411, 0.0046], [-1.3606, -11.7851, 0.0046], [4.0818, -7.0708, -16.1458], [-2.683, -9.3959, -16.1459], [-4.0357, -7.0531, -16.1458], [4.0822, -7.0706, -10.7704], [-2.72, -9.4267, -10.7647], [-4.0808, -7.0697, -10.7647], [4.0826, -7.0706, -5.3819], [-2.7212, -9.4277, -5.3819], [-4.0821, -7.0707, -5.3819], [4.0822, -7.0708, 0.0066], [-2.72, -9.4269, 0.0008], [-4.0808, -7.0699, 0.0009], [0.0266, -9.4744, -14.7526], [0.002, -9.4315, -12.1754], [0.0156, -6.2758, -13.4476], [2.7112, -7.8547, -13.4631], [0.0004, -9.428, -9.3678], [-0.0003, -9.4264, -6.7843], [0.0002, -6.285, -8.0743], [2.7212, -7.8557, -8.0756], [-0.0003, -9.4265, -3.9796], [0.0005, -9.4282, -1.396], [0.0003, -6.2851, -2.6895], [2.7213, -7.8558, -2.6881], [0.0021, -9.4318, -20.1163], [0.0266, -9.4745, -17.5392], [0.0154, -6.2761, -18.844], [2.7113, -7.8549, -18.8286], [-2.749, -4.667, -14.7525], [-2.724, -4.7097, -12.1754], [2.719, -11.0002, -13.4603], [-0.004, -3.1519, -13.4631], [-2.7217, -4.7131, -9.3679], [-2.7205, -4.7148, -6.7843], [2.7219, -10.9987, -8.0756], [0.0004, -3.1432, -8.0757], [-2.7205, -4.7149, -3.9796], [-2.7217, -4.7133, -1.396], [2.7219, -10.9988, -2.6883], [0.0005, -3.1433, -2.6882], [-2.724, -4.71, -20.1162], [-2.7489, -4.6673, -17.539], [2.719, -11.0003, -18.8312], [-0.0039, -3.1522, -18.8286], [2.7022, -4.7248, -14.7528], [2.7097, -4.7205, -12.169], [-2.7182, -10.9894, -13.4631], [0.0018, -12.5688, -13.4604], [2.7232, -4.7128, -9.365], [2.7222, -4.7135, -6.7837], [-2.7214, -10.998, -8.0756], [0.0002, -12.5701, -8.0756], [2.7222, -4.7136, -3.9801], [2.7233, -4.7129, -1.3988], [-2.7214, -10.9981, -2.6882], [0.0002, -12.5701, -2.6883], [2.7098, -4.7207, -20.1228], [2.7021, -4.7249, -17.5389], [-2.7181, -10.9897, -18.8286], [0.0018, -12.569, -18.8313], [0.0186, 0.0109, -14.7528], [0.0114, 0.0067, -12.1689], [0.0095, -15.7142, -13.463], [-2.7379, -7.8657, -13.4476], [-0.0015, -0.0009, -9.365], [0.0, -0.0001, -6.7837], [0.0008, -15.713, -8.0757], [-2.7212, -7.8562, -8.0743], [0.0001, -0.0002, -3.9801], [-0.0015, -0.001, -1.3988], [0.0008, -15.7132, -2.6882], [-2.7212, -7.8563, -2.6896], [0.0114, 0.0065, -20.1227], [0.0186, 0.0108, -17.5389], [0.0096, -15.7144, -18.8286], [-2.7381, -7.8658, -18.844]]}}, {"defect": "Zr vacancy", "stoichiometric": {"effective formation energy, eV": {"r²SCAN": 2.32, "PBEsol": 2.25, "RPBE": 2.04}, "log10 of its share of the sites at 400 °C": {"r²SCAN": -16.6, "PBEsol": -16.1, "RPBE": -14.5}}, "0.2 at.% more Al": {"effective formation energy, eV": {"r²SCAN": 1.63, "PBEsol": 1.64, "RPBE": 1.43}, "log10 of its share of the sites at 400 °C": {"r²SCAN": -13.1, "PBEsol": -13.1, "RPBE": -11.6}}, "0.2 at.% more Zr": {"effective formation energy, eV": {"r²SCAN": 3.0, "PBEsol": 2.86, "RPBE": 2.65}, "log10 of its share of the sites at 400 °C": {"r²SCAN": -20.1, "PBEsol": -19.1, "RPBE": -17.5}}, "r²SCAN relaxation volume": -12.1, "in r²SCAN": {"parts": [{"part": "Zr vacancy", "site's multiplicity and symmetry": "2, 6mm", "neighbours": {"Zr": "1 at 2.16, 1 at 2.37, 6 at 3.42", "Al": "6 at 3.08"}, "neighbours in the perfect cell": {"Zr": "1 at 2.58, 1 at 2.80, 6 at 3.40", "Al": "6 at 3.06"}, "neighbours' mean Bader charges": {"Zr": 0.72, "Al": -0.83}}]}, "structure": {"elements, in order": "Al48Zr63", "positions": [[-1.3789, -7.0392, -16.1176], [2.7581, -9.4277, -16.1172], [1.3791, -7.0392, -16.1174], [-1.3456, -7.0968, -10.817], [2.6913, -9.4276, -10.8172], [1.3457, -7.0969, -10.817], [-1.3592, -7.0734, -5.3906], [2.718, -9.4274, -5.3907], [1.359, -7.0734, -5.3906], [-1.3545, -7.0816, 0.0317], [2.7088, -9.4275, 0.0317], [1.3544, -7.0816, 0.0317], [1.3791, -11.8162, -16.1174], [0.0001, -4.7068, -16.145], [-1.3545, -2.3606, -16.1452], [1.3456, -11.7583, -10.8172], [0.0001, -4.7223, -10.7817], [-1.368, -2.3527, -10.7816], [1.359, -11.7814, -5.3907], [-0.0001, -4.7149, -5.389], [-1.3619, -2.3561, -5.389], [1.3543, -11.7734, 0.0316], [-0.0001, -4.7169, 0.0203], [-1.3636, -2.3552, 0.0203], [1.3548, -2.3606, -16.1451], [0.0001, -14.1486, -16.1451], [-1.3789, -11.8162, -16.1173], [1.3682, -2.3527, -10.7817], [0.0001, -14.133, -10.7817], [-1.3456, -11.7583, -10.817], [1.3618, -2.3561, -5.389], [-0.0001, -14.1399, -5.389], [-1.3591, -11.7814, -5.3907], [1.3634, -2.3552, 0.0203], [-0.0001, -14.1381, 0.0203], [-1.3545, -11.7734, 0.0317], [4.0885, -7.0673, -16.1451], [-2.7578, -9.4277, -16.1173], [-4.0882, -7.0672, -16.1451], [4.075, -7.075, -10.7817], [-2.6912, -9.4276, -10.8171], [-4.0748, -7.075, -10.7816], [4.0811, -7.0711, -5.389], [-2.7182, -9.4274, -5.3907], [-4.0812, -7.0712, -5.389], [4.0794, -7.0722, 0.0203], [-2.7089, -9.4275, 0.0317], [-4.0796, -7.0722, 0.0203], [0.0006, -9.4283, -12.5796], [0.0002, -6.2538, -13.4774], [2.749, -7.8409, -13.4774], [-0.0001, -9.4274, -9.4494], [-0.0002, -9.4273, -6.8171], [-0.0001, -6.2952, -8.101], [2.7125, -7.8614, -8.1011], [-0.0001, -9.4274, -3.9721], [-0.0001, -9.4274, -1.3747], [-0.0001, -6.2872, -2.6798], [2.7195, -7.8573, -2.6798], [-0.0001, -9.4276, -20.0101], [0.0, -9.4276, -17.1181], [0.0, -6.3082, -18.7834], [2.7014, -7.8679, -18.7834], [-2.7213, -4.7139, -14.753], [-2.7212, -4.7142, -12.1636], [2.7489, -11.0148, -13.4774], [0.0003, -3.1428, -13.4643], [-2.7215, -4.7137, -9.3774], [-2.7216, -4.7135, -6.7959], [2.7124, -10.9935, -8.1012], [0.0, -3.1424, -8.092], [-2.7215, -4.7137, -3.9813], [-2.7215, -4.7137, -1.3852], [2.7195, -10.9976, -2.6798], [-0.0001, -3.1424, -2.6841], [-2.7216, -4.7136, -20.1177], [-2.7215, -4.7137, -17.5525], [2.7014, -10.9872, -18.7834], [0.0, -3.1425, -18.8247], [2.7217, -4.714, -14.7531], [2.7217, -4.714, -12.1636], [-2.7486, -11.0148, -13.4774], [0.0003, -12.6018, -13.4774], [2.7215, -4.7137, -9.3774], [2.7214, -4.7136, -6.7959], [-2.7126, -10.9935, -8.1011], [-0.0001, -12.5595, -8.1012], [2.7214, -4.7137, -3.9813], [2.7214, -4.7137, -1.3852], [-2.7196, -10.9976, -2.6798], [-0.0001, -12.5677, -2.6798], [2.7215, -4.7137, -20.1177], [2.7215, -4.7138, -17.5525], [-2.7014, -10.9872, -18.7834], [0.0, -12.5469, -18.7833], [0.0002, -0.0002, -14.753], [0.0003, -0.0002, -12.1636], [0.0003, -15.7129, -13.4643], [-2.7485, -7.8408, -13.4774], [0.0, 0.0, -9.3774], [-0.0002, 0.0002, -6.7959], [-0.0001, -15.7125, -8.092], [-2.7126, -7.8613, -8.101], [0.0, 0.0001, -3.9813], [0.0, 0.0001, -1.3852], [-0.0001, -15.7125, -2.6841], [-2.7196, -7.8573, -2.6798], [-0.0001, 0.0, -20.1176], [0.0, 0.0, -17.5525], [0.0, -15.7126, -18.8247], [-2.7014, -7.8679, -18.7834]]}}, {"defect": "Zr vacancy", "stoichiometric": {"effective formation energy, eV": {"r²SCAN": 3.83, "PBEsol": 3.67, "RPBE": 3.47}, "log10 of its share of the sites at 400 °C": {"r²SCAN": -27.4, "PBEsol": -26.2, "RPBE": -24.7}}, "0.2 at.% more Al": {"effective formation energy, eV": {"r²SCAN": 3.15, "PBEsol": 3.07, "RPBE": 2.86}, "log10 of its share of the sites at 400 °C": {"r²SCAN": -23.8, "PBEsol": -23.2, "RPBE": -21.7}}, "0.2 at.% more Zr": {"effective formation energy, eV": {"r²SCAN": 4.51, "PBEsol": 4.28, "RPBE": 4.08}, "log10 of its share of the sites at 400 °C": {"r²SCAN": -30.9, "PBEsol": -29.1, "RPBE": -27.6}}, "r²SCAN relaxation volume": -3.9, "in r²SCAN": {"parts": [{"part": "Zr vacancy", "site's multiplicity and symmetry": "2, -6m2", "neighbours": {"Zr": "3 at 3.13, 6 at 3.43", "Al": "6 at 3.14"}, "neighbours in the perfect cell": {"Al": "6 at 3.12", "Zr": "3 at 3.14, 6 at 3.40"}, "neighbours' mean Bader charges": {"Zr": 0.55, "Al": -0.81}}]}}, {"defect": "Al on Zr's site", "stoichiometric": {"effective formation energy, eV": {"r²SCAN": 1.58, "PBEsol": 1.4, "RPBE": 1.41}, "log10 of its share of the sites at 400 °C": {"r²SCAN": -11.0, "PBEsol": -9.7, "RPBE": -9.8}}, "0.2 at.% more Al": {"effective formation energy, eV": {"r²SCAN": -0.02, "PBEsol": -0.01, "RPBE": -0.02}, "log10 of its share of the sites at 400 °C": {"r²SCAN": -2.8, "PBEsol": -2.8, "RPBE": -2.9}}, "0.2 at.% more Zr": {"effective formation energy, eV": {"r²SCAN": 3.17, "PBEsol": 2.82, "RPBE": 2.83}, "log10 of its share of the sites at 400 °C": {"r²SCAN": -19.2, "PBEsol": -16.6, "RPBE": -16.7}}, "r²SCAN relaxation volume": -6.2, "in r²SCAN": {"parts": [{"part": "Al on Zr's site", "site's multiplicity and symmetry": "2, -6m2", "neighbours": {"Zr": "3 at 3.13, 6 at 3.36", "Al": "6 at 3.16"}, "Bader charge": -0.37, "Bader volume": 21.9}]}, "structure": {"elements, in order": "Al49Zr63", "positions": [[-1.3716, -7.0766, -16.191], [2.7184, -9.4259, -16.1384], [1.3713, -7.077, -16.1906], [-1.3713, -7.0769, -10.7192], [2.7184, -9.4263, -10.7716], [1.3715, -7.0772, -10.7189], [-1.3605, -7.0705, -5.3832], [2.7215, -9.4281, -5.3814], [1.3604, -7.0705, -5.3833], [-1.3606, -7.0705, 0.0014], [2.7214, -9.4279, -0.0008], [1.3603, -7.0704, 0.0013], [1.3614, -11.7838, -16.1333], [0.0001, -4.7011, -16.1906], [-1.3609, -2.3601, -16.1391], [1.3618, -11.7842, -10.7767], [0.0007, -4.7016, -10.7191], [-1.3604, -2.3603, -10.771], [1.3605, -11.7846, -5.3829], [-0.0001, -4.7141, -5.3832], [-1.3612, -2.3567, -5.3814], [1.3604, -11.7845, 0.0006], [-0.0001, -4.7141, 0.0013], [-1.3612, -2.3566, -0.0008], [1.3611, -2.3603, -16.1382], [0.0, -14.1421, -16.133], [-1.3617, -11.7838, -16.1333], [1.3614, -2.3604, -10.7715], [0.0002, -14.1424, -10.7766], [-1.3612, -11.784, -10.7765], [1.3611, -2.3566, -5.3813], [-0.0001, -14.1412, -5.3829], [-1.3606, -11.7846, -5.3829], [1.361, -2.3565, -0.0007], [-0.0002, -14.1411, 0.0008], [-1.3607, -11.7845, 0.0007], [4.0795, -7.0688, -16.1389], [-2.7187, -9.4256, -16.1388], [-4.0793, -7.0682, -16.1381], [4.0795, -7.0692, -10.7708], [-2.7183, -9.4261, -10.7709], [-4.0791, -7.0688, -10.7712], [4.0826, -7.0705, -5.3814], [-2.7215, -9.428, -5.3813], [-4.0827, -7.0705, -5.3812], [4.0825, -7.0704, -0.0006], [-2.7217, -9.4279, -0.0005], [-4.0828, -7.0705, -0.0006], [0.0001, -6.2846, -13.4577], [-0.0006, -9.3913, -14.7412], [-0.0004, -9.3918, -12.1696], [2.708, -7.8485, -13.4546], [0.0, -9.4264, -9.3684], [0.0, -9.427, -6.7835], [0.0, -6.2851, -8.0937], [2.7302, -7.8616, -8.0627], [-0.0001, -9.427, -3.9811], [-0.0001, -9.427, -1.4007], [-0.0001, -6.285, -2.6909], [2.7218, -7.8565, -2.691], [-0.0001, -9.4272, -20.1261], [-0.0002, -9.4263, -17.5414], [-0.0001, -6.285, -18.8163], [2.7299, -7.8613, -18.8474], [-2.6899, -4.731, -14.7408], [-2.6895, -4.731, -12.1692], [2.7288, -10.9957, -13.4556], [0.0006, -3.1584, -13.4548], [-2.7203, -4.7145, -9.3687], [-2.7211, -4.7141, -6.7836], [2.7186, -11.0007, -8.0745], [0.0002, -3.1325, -8.0626], [-2.7211, -4.714, -3.9811], [-2.7212, -4.714, -1.4008], [2.7211, -10.999, -2.691], [-0.0001, -3.1421, -2.691], [-2.7212, -4.7139, -20.1261], [-2.7207, -4.7141, -17.5416], [2.7184, -11.0003, -18.8352], [0.0001, -3.1326, -18.8474], [2.6908, -4.7325, -14.7407], [2.6908, -4.7323, -12.1691], [-2.7277, -10.994, -13.4551], [0.0001, -12.5702, -13.4548], [2.7207, -4.7146, -9.3685], [2.721, -4.7141, -6.7836], [-2.7187, -11.0005, -8.0745], [0.0, -12.5701, -8.0783], [2.721, -4.714, -3.9812], [2.7209, -4.714, -1.4007], [-2.7213, -10.999, -2.691], [-0.0002, -12.5701, -2.6911], [2.721, -4.7139, -20.1261], [2.7203, -4.7144, -17.5414], [-2.7187, -11.0003, -18.8351], [-0.0001, -12.5699, -18.8316], [0.0002, 0.0001, -14.7317], [0.0001, 0.0, -12.1779], [-0.0006, -15.7204, -13.455], [-2.7077, -7.848, -13.4546], [0.0, -0.0001, -9.3754], [0.0, 0.0001, -6.7872], [0.0002, -15.7093, -8.0745], [-2.7302, -7.8612, -8.0625], [-0.0001, 0.0, -3.9794], [-0.0001, 0.0, -1.4023], [-0.0002, -15.7122, -2.6909], [-2.722, -7.8565, -2.6909], [-0.0002, 0.0, -20.1222], [0.0, 0.0001, -17.5345], [-0.0001, -15.7092, -18.835], [-2.7304, -7.861, -18.8473]]}}, {"defect": "Al on Zr's site", "stoichiometric": {"effective formation energy, eV": {"r²SCAN": 1.67, "PBEsol": 1.52, "RPBE": 1.46}, "log10 of its share of the sites at 400 °C": {"r²SCAN": -11.5, "PBEsol": -10.5, "RPBE": -10.1}}, "0.2 at.% more Al": {"effective formation energy, eV": {"r²SCAN": 0.07, "PBEsol": 0.11, "RPBE": 0.04}, "log10 of its share of the sites at 400 °C": {"r²SCAN": -3.3, "PBEsol": -3.5, "RPBE": -3.2}}, "0.2 at.% more Zr": {"effective formation energy, eV": {"r²SCAN": 3.26, "PBEsol": 2.94, "RPBE": 2.88}, "log10 of its share of the sites at 400 °C": {"r²SCAN": -19.8, "PBEsol": -17.4, "RPBE": -16.9}}, "r²SCAN relaxation volume": -6.0, "in r²SCAN": {"parts": [{"part": "Al on Zr's site", "site's multiplicity and symmetry": "2, 6mm", "neighbours": {"Zr": "1 at 2.63, 1 at 2.81, 6 at 3.34", "Al": "6 at 3.10"}, "Bader charge": -0.34, "Bader volume": 20.0}]}}, {"defect": "Zr on Al's site", "stoichiometric": {"effective formation energy, eV": {"r²SCAN": 1.59, "PBEsol": 1.42, "RPBE": 1.42}, "log10 of its share of the sites at 400 °C": {"r²SCAN": -10.9, "PBEsol": -9.6, "RPBE": -9.6}}, "0.2 at.% more Al": {"effective formation energy, eV": {"r²SCAN": 3.19, "PBEsol": 2.83, "RPBE": 2.85}, "log10 of its share of the sites at 400 °C": {"r²SCAN": -19.1, "PBEsol": -16.5, "RPBE": -16.5}}, "0.2 at.% more Zr": {"effective formation energy, eV": {"r²SCAN": 0.0, "PBEsol": 0.0, "RPBE": 0.0}, "log10 of its share of the sites at 400 °C": {"r²SCAN": -2.7, "PBEsol": -2.7, "RPBE": -2.7}}, "r²SCAN relaxation volume": 10.1, "in r²SCAN": {"parts": [{"part": "Zr on Al's site", "neighbours": {"Al": "4 at 2.77", "Zr": "4 at 3.12, 4 at 3.15"}}]}, "structure": {"elements, in order": "Al47Zr65", "positions": [[2.739, -9.4371, -16.1459], [1.4107, -7.0713, -16.1459], [-1.3607, -7.0706, -10.7525], [2.7233, -9.4285, -10.7581], [1.3625, -7.0725, -10.7551], [-1.3605, -7.0707, -5.3819], [2.7221, -9.4274, -5.382], [1.3609, -7.0706, -5.3819], [-1.3607, -7.0708, -0.0112], [2.7232, -9.4286, -0.0058], [1.3624, -7.0727, -0.0089], [1.3605, -11.7844, -16.1459], [0.0242, -4.6701, -16.146], [-1.3604, -2.3368, -16.1459], [1.3608, -11.7844, -10.7567], [-0.0006, -4.7113, -10.755], [-1.3607, -2.3549, -10.758], [1.361, -11.7845, -5.382], [0.0003, -4.7139, -5.3819], [-1.3602, -2.3567, -5.382], [1.3607, -11.7846, -0.0072], [-0.0007, -4.7116, -0.0089], [-1.3607, -2.3551, -0.0059], [1.3606, -2.357, -16.146], [-0.018, -14.1319, -16.1459], [-1.3615, -11.8046, -16.1459], [1.3608, -2.3568, -10.7566], [-0.0016, -14.1404, -10.7581], [-1.3607, -11.7864, -10.7581], [1.361, -2.3569, -5.382], [-0.0001, -14.1416, -5.3819], [-1.3609, -11.7847, -5.3819], [1.3608, -2.3571, -0.0073], [-0.0017, -14.1406, -0.0059], [-1.3608, -11.7865, -0.0059], [4.082, -7.0707, -16.1458], [-2.7463, -9.4714, -16.146], [-4.1327, -7.0703, -16.146], [4.0823, -7.0706, -10.7567], [-2.7207, -9.4299, -10.755], [-4.0839, -7.0688, -10.7551], [4.0825, -7.0707, -5.382], [-2.7213, -9.4275, -5.3819], [-4.082, -7.0708, -5.3819], [4.0823, -7.0708, -0.0072], [-2.7208, -9.4301, -0.0088], [-4.0839, -7.069, -0.0087], [0.029, -9.478, -14.7354], [0.0032, -9.4329, -12.1512], [0.0149, -6.2762, -13.4264], [2.7357, -7.8586, -13.4411], [0.0001, -9.4274, -9.3569], [0.0006, -9.4282, -6.7825], [0.0009, -6.2846, -8.0694], [2.7222, -7.8553, -8.0699], [0.0006, -9.4283, -3.9814], [0.0, -9.4275, -1.407], [0.0009, -6.2847, -2.6945], [2.7222, -7.8554, -2.694], [0.0031, -9.4332, -20.1406], [0.0289, -9.4779, -17.5564], [0.0146, -6.2767, -18.865], [2.7356, -7.8586, -18.8506], [-2.7508, -4.6633, -14.7353], [-2.7247, -4.708, -12.151], [2.7206, -10.9992, -13.4462], [0.0052, -3.1289, -13.4411], [-2.7212, -4.7139, -9.3568], [-2.7217, -4.7131, -6.7825], [2.7217, -10.9987, -8.0695], [0.0013, -3.1425, -8.0699], [-2.7217, -4.7132, -3.9815], [-2.7213, -4.7141, -1.4071], [2.7217, -10.9989, -2.6944], [0.0013, -3.1427, -2.694], [-2.7248, -4.7085, -20.1406], [-2.751, -4.6632, -17.5565], [2.7205, -10.9995, -18.8456], [0.0051, -3.1292, -18.8507], [2.733, -4.707, -14.7356], [2.7127, -4.7188, -12.1596], [-2.7267, -11.0123, -13.4412], [0.0007, -12.5696, -13.4462], [2.723, -4.7129, -9.3551], [2.7209, -4.7143, -6.7811], [-2.7224, -10.9987, -8.0699], [0.0002, -12.57, -8.0696], [2.7209, -4.7143, -3.9828], [2.723, -4.7132, -1.4089], [-2.7224, -10.9988, -2.694], [0.0002, -12.5702, -2.6944], [2.7126, -4.7191, -20.1321], [2.7329, -4.7073, -17.556], [-2.7269, -11.0127, -18.8507], [0.0006, -12.5699, -18.8456], [-0.0118, -0.0068, -14.7358], [0.009, 0.0052, -12.1597], [-0.0144, -15.7104, -13.4411], [-2.7366, -7.8649, -13.4265], [-0.0013, -0.0007, -9.3551], [0.0011, 0.0005, -6.7812], [-0.0003, -15.7135, -8.0699], [-2.722, -7.8567, -8.0695], [0.0011, 0.0005, -3.9827], [-0.0013, -0.0009, -1.4088], [-0.0003, -15.7137, -2.694], [-2.722, -7.8568, -2.6943], [0.0089, 0.0049, -20.1321], [-0.0121, -0.0071, -17.5561], [-0.0145, -15.7105, -18.8506], [-2.7366, -7.8652, -18.8648], [-1.3612, -7.0707, -16.1453]]}}, {"defect": "Al interstitial", "stoichiometric": {"effective formation energy, eV": {"r²SCAN": 4.3, "PBEsol": 4.08, "RPBE": 3.94}, "log10 of its share of the sites at 400 °C": {"r²SCAN": -29.4, "PBEsol": -27.8, "RPBE": -26.8}}, "0.2 at.% more Al": {"effective formation energy, eV": {"r²SCAN": 3.39, "PBEsol": 3.27, "RPBE": 3.13}, "log10 of its share of the sites at 400 °C": {"r²SCAN": -24.7, "PBEsol": -23.8, "RPBE": -22.8}}, "0.2 at.% more Zr": {"effective formation energy, eV": {"r²SCAN": 5.21, "PBEsol": 4.89, "RPBE": 4.75}, "log10 of its share of the sites at 400 °C": {"r²SCAN": -34.1, "PBEsol": -31.7, "RPBE": -30.7}}, "r²SCAN relaxation volume": 22.6, "in r²SCAN": {"parts": [{"part": "Al interstitial", "neighbours": {"Zr": "1 at 2.47, 1 at 2.58, 1 at 2.82, 1 at 2.95, 2 at 2.97", "Al": "2 at 2.51"}}], "dumbbell": "Al and Zr share Zr's site, 2.47 Å apart along about ⟨120⟩.", "other atoms far off any site, with that distance": [["Zr", 1.23]]}, "structure": {"elements, in order": "Al49Zr64", "positions": [[-1.3684, -7.073, -16.1316], [2.7216, -9.3959, -16.054], [1.3544, -7.0591, -16.1338], [-1.3611, -7.0649, -10.7589], [2.7215, -9.4227, -10.7563], [1.3607, -7.0648, -10.7587], [-1.364, -7.0589, -5.3986], [2.7215, -9.4214, -5.4052], [1.3622, -7.065, -5.3994], [-1.2824, -7.2138, -0.1756], [2.7214, -9.4295, 0.0176], [1.363, -7.0714, 0.0008], [1.3582, -11.7788, -16.0823], [-0.008, -4.7159, -16.1374], [-1.3581, -2.3513, -16.0823], [1.3599, -11.7822, -10.7547], [0.0002, -4.7113, -10.7606], [-1.36, -2.3546, -10.7547], [1.3626, -11.7882, -5.4089], [-0.0049, -4.7135, -5.4027], [-1.3626, -2.3606, -5.409], [1.2117, -11.6353, -0.3134], [-0.0549, -4.6932, 0.0382], [-1.2119, -2.2077, -0.3123], [1.3595, -2.3661, -16.1031], [0.0081, -14.1435, -16.1374], [-1.3598, -11.7936, -16.1031], [1.3611, -2.3561, -10.7583], [-0.0003, -14.1388, -10.7606], [-1.3611, -11.7836, -10.7583], [1.3624, -2.3569, -5.411], [0.0049, -14.1411, -5.4026], [-1.3625, -11.7844, -5.4111], [1.3912, -2.3685, -0.0324], [0.0542, -14.1207, 0.0376], [-1.3918, -11.7959, -0.0328], [4.0889, -7.0591, -16.1339], [-2.7216, -9.4567, -16.0606], [-4.0744, -7.0728, -16.1315], [4.0823, -7.0648, -10.7587], [-2.7215, -9.4241, -10.7565], [-4.082, -7.0649, -10.7589], [4.0808, -7.065, -5.3993], [-2.7216, -9.4235, -5.4097], [-4.0791, -7.0589, -5.3984], [4.0799, -7.0713, 0.0007], [-2.7217, -9.4765, -0.0265], [-4.1609, -7.2139, -0.176], [2.7211, 3.4736, 1.4453], [0.0034, -9.4269, -14.7045], [-0.0011, -9.4229, -12.1468], [-0.0016, -6.2807, -13.4444], [2.7215, -7.8483, -13.4309], [0.0003, -9.4235, -9.3639], [0.0003, -9.4244, -6.8047], [0.0, -6.28, -8.0787], [2.7215, -7.8513, -8.0791], [-0.004, -9.4209, -4.0384], [-0.0127, -9.4174, -1.4793], [-0.0007, -6.2681, -2.7139], [2.7214, -7.8458, -2.7109], [0.0057, -9.4795, -20.1218], [0.0019, -9.4208, -17.5025], [-0.0366, -6.2801, -18.8437], [2.7223, -7.8267, -18.8205], [-2.7216, -4.7444, -14.7443], [-2.7215, -4.7065, -12.1576], [2.7214, -10.9941, -13.4175], [-0.0001, -3.1453, -13.4311], [-2.7215, -4.71, -9.3587], [-2.7215, -4.7149, -6.7945], [2.7215, -10.9974, -8.0823], [0.0002, -3.1408, -8.081], [-2.7215, -4.709, -3.9561], [-2.7217, -4.7347, -1.2401], [2.7214, -10.9878, -2.7643], [0.0204, -3.1611, -2.751], [-2.7224, -3.4879, -20.0554], [-2.7212, -4.6991, -17.5523], [2.7218, -10.7765, -18.6307], [0.0504, -3.1101, -18.7841], [2.7215, -4.7177, -14.7318], [2.7215, -4.7129, -12.1585], [-2.7216, -11.0027, -13.4331], [0.0001, -12.5729, -13.4311], [2.7215, -4.7103, -9.3637], [2.7215, -4.713, -6.7968], [-2.7215, -10.9986, -8.0835], [-0.0002, -12.5683, -8.081], [2.7214, -4.714, -3.9965], [2.721, -4.7145, -1.4207], [-2.7218, -10.9998, -2.7448], [-0.0206, -12.5886, -2.7511], [2.7219, -4.7324, -20.1413], [2.7213, -4.72, -17.5475], [-2.722, -11.0516, -18.8132], [-0.0509, -12.5371, -18.7834], [-0.0035, 0.0007, -14.7045], [0.0012, 0.0047, -12.1468], [0.0016, -15.7082, -13.4444], [-2.7214, -7.8505, -13.4278], [-0.0003, 0.0041, -9.3639], [-0.0003, 0.0032, -6.8046], [0.0, -15.7076, -8.0787], [-2.7215, -7.8507, -8.0804], [0.0038, 0.0067, -4.0383], [0.0123, 0.0102, -1.4791], [0.0004, -15.6957, -2.7139], [-2.7214, -7.8568, -2.7351], [-0.0059, -0.0521, -20.1215], [-0.0018, 0.0069, -17.5022], [0.0373, -15.7073, -18.8439], [-2.721, -8.1365, -18.7001]]}}, {"defect": "Al interstitial", "stoichiometric": {"effective formation energy, eV": {"r²SCAN": 4.42, "PBEsol": 4.19, "RPBE": 4.03}, "log10 of its share of the sites at 400 °C": {"r²SCAN": -30.0, "PBEsol": -28.3, "RPBE": -27.1}}, "0.2 at.% more Al": {"effective formation energy, eV": {"r²SCAN": 3.51, "PBEsol": 3.38, "RPBE": 3.21}, "log10 of its share of the sites at 400 °C": {"r²SCAN": -25.3, "PBEsol": -24.3, "RPBE": -23.2}}, "0.2 at.% more Zr": {"effective formation energy, eV": {"r²SCAN": 5.33, "PBEsol": 5.0, "RPBE": 4.84}, "log10 of its share of the sites at 400 °C": {"r²SCAN": -34.7, "PBEsol": -32.2, "RPBE": -31.0}}, "r²SCAN relaxation volume": 23.4, "in r²SCAN": {"parts": [{"part": "Al interstitial", "neighbours": {"Al": "1 at 2.32, 2 at 2.72, 2 at 3.10", "Zr": "2 at 2.60, 1 at 2.62, 1 at 3.06"}}], "dumbbell": "Al and Al share Al's site, 2.32 Å apart along about ⟨112⟩.", "other atoms far off any site, with that distance": [["Al", 1.16]]}}, {"defect": "Al on Zr's site and Zr interstitial, which the Al interstitial can turn into", "stoichiometric": {"effective formation energy, eV": {"r²SCAN": 4.46, "PBEsol": 4.16, "RPBE": 4.12}, "log10 of its share of the sites at 400 °C": {"r²SCAN": -30.3, "PBEsol": -28.0, "RPBE": -27.7}}, "0.2 at.% more Al": {"effective formation energy, eV": {"r²SCAN": 3.55, "PBEsol": 3.35, "RPBE": 3.31}, "log10 of its share of the sites at 400 °C": {"r²SCAN": -25.6, "PBEsol": -24.0, "RPBE": -23.8}}, "0.2 at.% more Zr": {"effective formation energy, eV": {"r²SCAN": 5.37, "PBEsol": 4.97, "RPBE": 4.93}, "log10 of its share of the sites at 400 °C": {"r²SCAN": -34.9, "PBEsol": -31.9, "RPBE": -31.7}}, "r²SCAN relaxation volume": 20.1, "in r²SCAN": {"parts": [{"part": "Al on Zr's site", "site's multiplicity and symmetry": "2, 6mm", "neighbours": {"Al": "1 at 2.48, 2 at 2.83", "Zr": "1 at 2.56, 1 at 2.72, 2 at 2.76, 1 at 2.90"}}, {"part": "Zr interstitial", "neighbours": {"Al": "1 at 2.56, 1 at 2.57, 2 at 2.90", "Zr": "2 at 2.59, 1 at 2.87, 1 at 3.14"}}], "dumbbell": "Zr and Al share Zr's site, 2.56 Å apart along about ⟨110⟩.", "the parts' distances from each other, from an antisite's lattice site": [1.55], "other atoms far off any site, with that distance": [["Al", 1.02], ["Al", 0.65]]}}, {"defect": "Zr on Al's site and Al interstitial, which the Zr interstitial can turn into", "stoichiometric": {"effective formation energy, eV": {"r²SCAN": 4.98, "PBEsol": 4.66, "RPBE": 4.56}, "log10 of its share of the sites at 400 °C": {"r²SCAN": -33.5, "PBEsol": -31.1, "RPBE": -30.3}}, "0.2 at.% more Al": {"effective formation energy, eV": {"r²SCAN": 5.66, "PBEsol": 5.27, "RPBE": 5.17}, "log10 of its share of the sites at 400 °C": {"r²SCAN": -37.0, "PBEsol": -34.1, "RPBE": -33.2}}, "0.2 at.% more Zr": {"effective formation energy, eV": {"r²SCAN": 4.29, "PBEsol": 4.06, "RPBE": 3.95}, "log10 of its share of the sites at 400 °C": {"r²SCAN": -29.9, "PBEsol": -28.2, "RPBE": -27.3}}, "r²SCAN relaxation volume": 31.3, "in r²SCAN": {"parts": [{"part": "Zr on Al's site", "neighbours": {"Al": "1 at 2.77, 1 at 2.82, 1 at 2.83, 1 at 2.87, 1 at 3.00", "Zr": "1 at 2.96, 1 at 3.05, 1 at 3.08, 1 at 3.22, 1 at 3.24, 3 at 3.33"}}, {"part": "Al interstitial", "neighbours": {"Al": "1 at 2.51, 1 at 2.55", "Zr": "1 at 2.53, 1 at 2.64, 1 at 2.81, 1 at 2.95, 1 at 2.97, 1 at 3.00, 1 at 3.02"}}], "dumbbell": "Al and Zr share Zr's site, 2.53 Å apart along about ⟨210⟩.", "the parts' distances from each other, from an antisite's lattice site": [3.22], "other atoms far off any site, with that distance": [["Zr", 1.37]]}, "structure": {"elements, in order": "Al48Zr65", "positions": [[2.8774, -9.4091, -16.2768], [1.4937, -6.9138, -16.3127], [-1.3586, -7.0779, -10.7278], [2.7147, -9.4224, -10.7448], [1.3658, -7.0825, -10.7362], [-1.3655, -7.0735, -5.3762], [2.7144, -9.4319, -5.3779], [1.3536, -7.0762, -5.3771], [-1.3549, -7.0741, -0.0256], [2.7131, -9.4312, -0.0276], [1.3541, -7.0814, -0.0257], [1.3025, -11.7382, -16.1146], [0.016, -4.6913, -16.1517], [-1.3534, -2.3366, -16.1458], [1.3506, -11.7765, -10.7466], [-0.0118, -4.7225, -10.7313], [-1.3867, -2.3558, -10.7446], [1.3569, -11.7879, -5.379], [-0.0082, -4.7192, -5.3754], [-1.3686, -2.3617, -5.3761], [1.3625, -11.7815, -0.0367], [-0.0052, -4.7163, -0.0251], [-1.3644, -2.3607, -0.0258], [1.3879, -2.3634, -16.1199], [0.0266, -14.1565, -16.1934], [-1.4152, -12.0139, -16.5617], [1.3179, -2.3778, -10.6367], [0.0019, -14.1431, -10.7078], [-1.3676, -11.7963, -10.674], [1.3534, -2.3614, -5.3727], [-0.0025, -14.1449, -5.3761], [-1.3644, -11.7884, -5.372], [1.3543, -2.3625, -0.0434], [0.0037, -14.144, -0.0465], [-1.3565, -11.785, -0.0488], [4.1448, -7.048, -16.1787], [-2.9242, -9.4105, -16.5169], [-4.0889, -7.0364, -16.2427], [4.1004, -7.0617, -10.6839], [-2.7354, -9.4348, -10.6648], [-4.0828, -7.0722, -10.7059], [4.077, -7.075, -5.3752], [-2.7262, -9.4294, -5.3704], [-4.0855, -7.0725, -5.3753], [4.0808, -7.0743, -0.0425], [-2.7155, -9.4284, -0.0391], [-4.0806, -7.0678, -0.0394], [0.9657, -8.7824, -14.7169], [-1.1217, -10.2069, -14.659], [-0.0267, -9.4277, -12.17], [0.067, -6.277, -13.3953], [2.9547, -7.7369, -13.3389], [0.0191, -9.421, -9.353], [-0.0076, -9.4322, -6.775], [-0.0071, -6.291, -8.0546], [2.7134, -7.8618, -8.045], [-0.0039, -9.4297, -3.9817], [0.0016, -9.4265, -1.4228], [-0.0054, -6.2886, -2.6987], [2.7172, -7.8611, -2.7041], [0.0009, -9.4355, -20.129], [0.01, -9.4526, -17.4295], [-0.0068, -6.2808, -18.8583], [2.7471, -7.8541, -18.8957], [-2.7403, -4.6297, -14.7477], [-2.7234, -4.7078, -12.148], [2.6587, -10.9502, -13.4703], [-0.0357, -3.1418, -13.4187], [-2.7267, -4.713, -9.3441], [-2.7261, -4.7163, -6.7739], [2.7114, -11.0013, -8.0591], [-0.0122, -3.1501, -8.0396], [-2.7261, -4.7174, -3.9824], [-2.7201, -4.7155, -1.42], [2.7165, -11.0035, -2.7028], [-0.0047, -3.1464, -2.7022], [-2.7157, -4.71, -20.1472], [-2.718, -4.6852, -17.5593], [2.7083, -10.9916, -18.867], [-0.0017, -3.136, -18.8745], [2.812, -4.6464, -14.7362], [2.7078, -4.7333, -12.1076], [-2.9492, -11.1368, -13.1663], [0.0018, -12.6587, -13.3773], [2.7161, -4.7148, -9.3098], [2.7136, -4.7218, -6.7589], [-2.73, -11.0034, -8.0217], [-0.002, -12.5724, -8.0409], [2.716, -4.7182, -3.9851], [2.7192, -4.7181, -1.4366], [-2.7237, -11.0008, -2.707], [0.0, -12.5727, -2.7073], [2.717, -4.7251, -20.2074], [2.7365, -4.7471, -17.6538], [-2.748, -11.0282, -18.9549], [0.0362, -12.5819, -18.9331], [0.0846, 0.0214, -14.7477], [-0.0104, -0.0068, -12.1164], [0.0438, -15.69, -13.4257], [-2.7881, -7.8853, -13.3323], [-0.0095, -0.0067, -9.3103], [-0.0081, -0.0024, -6.7594], [-0.0023, -15.7149, -8.0463], [-2.7246, -7.8591, -8.039], [-0.0048, -0.0034, -3.9837], [-0.0037, -0.0046, -1.4309], [-0.0004, -15.7158, -2.7074], [-2.7236, -7.8583, -2.701], [-0.0026, 0.0026, -20.1961], [-0.0399, -0.0144, -17.6423], [-0.0099, -15.7099, -18.9146], [-2.7177, -7.8211, -18.905], [-1.2949, -7.2395, -15.9512]]}}, {"defect": "Zr on Al's site and Al interstitial, which the Zr interstitial can turn into", "stoichiometric": {"effective formation energy, eV": {"r²SCAN": 5.17, "PBEsol": 4.85, "RPBE": 4.68}, "log10 of its share of the sites at 400 °C": {"r²SCAN": -34.3, "PBEsol": -32.0, "RPBE": -30.6}}, "0.2 at.% more Al": {"effective formation energy, eV": {"r²SCAN": 5.85, "PBEsol": 5.46, "RPBE": 5.29}, "log10 of its share of the sites at 400 °C": {"r²SCAN": -37.8, "PBEsol": -34.9, "RPBE": -33.6}}, "0.2 at.% more Zr": {"effective formation energy, eV": {"r²SCAN": 4.48, "PBEsol": 4.25, "RPBE": 4.07}, "log10 of its share of the sites at 400 °C": {"r²SCAN": -30.7, "PBEsol": -29.0, "RPBE": -27.7}}, "r²SCAN relaxation volume": 33.2, "in r²SCAN": {"parts": [{"part": "Zr on Al's site", "neighbours": {"Al": "1 at 2.77, 1 at 2.80, 2 at 2.83, 1 at 2.91", "Zr": "1 at 2.99, 2 at 3.16, 1 at 3.20, 1 at 3.22, 1 at 3.26, 2 at 3.28"}}, {"part": "Al interstitial", "neighbours": {"Al": "1 at 2.34, 1 at 2.66, 1 at 3.09", "Zr": "1 at 2.55, 1 at 2.60, 1 at 2.63, 1 at 2.82"}}], "dumbbell": "Al and Al share Al's site, 2.34 Å apart.", "the parts' distances from each other, from an antisite's lattice site": [2.9], "other atoms far off any site, with that distance": [["Al", 1.01]]}}, {"defect": "Zr interstitial", "stoichiometric": {"effective formation energy, eV": {"r²SCAN": 5.19, "PBEsol": 4.76, "RPBE": 4.9}, "log10 of its share of the sites at 400 °C": {"r²SCAN": -35.8, "PBEsol": -32.6, "RPBE": -33.6}}, "0.2 at.% more Al": {"effective formation energy, eV": {"r²SCAN": 5.88, "PBEsol": 5.37, "RPBE": 5.51}, "log10 of its share of the sites at 400 °C": {"r²SCAN": -39.4, "PBEsol": -35.6, "RPBE": -36.6}}, "0.2 at.% more Zr": {"effective formation energy, eV": {"r²SCAN": 4.51, "PBEsol": 4.16, "RPBE": 4.29}, "log10 of its share of the sites at 400 °C": {"r²SCAN": -32.3, "PBEsol": -29.7, "RPBE": -30.7}}, "r²SCAN relaxation volume": 27.1, "in r²SCAN": {"parts": [{"part": "Zr interstitial", "neighbours": {"Zr": "1 at 2.49, 2 at 2.52, 1 at 3.02", "Al": "1 at 2.56, 2 at 2.91"}, "Bader charge": -0.49, "Bader volume": 21.3}], "other atoms far off any site, with that distance": [["Al", 0.74], ["Zr", 0.65]]}}], "doubts": ["Some of these results are doubtful; see the notes after them."], "notes_on_the_results": {"doubts": ["The search found other magnetic states, lower by up to 0.05 eV in r²SCAN. Their energies are used, but their structures weren't relaxed again. r²SCAN tends to overstate metals' magnetism."]}, "run_times": ["r²SCAN relaxation of the crystal, and its stresses in each functional, in our DFT code (7 atoms): 95 s on 16 vCPUs (AMD EPYC).", "r²SCAN relaxation in our DFT code, 4 runs (111 to 112 atoms): 14 to 168 s each on 16 vCPUs (AMD EPYC).", "r²SCAN single point, with a search for lower electronic states, in our DFT code (112 atoms): 435 s on 16 vCPUs (AMD EPYC).", "PBEsol single point, with a search for lower electronic states, in our DFT code (112 atoms): 233 s on 16 vCPUs (AMD EPYC).", "RPBE single point, with a search for lower electronic states, in our DFT code (112 atoms): 286 s on 16 vCPUs (AMD EPYC).", "r²SCAN vibrations in our DFT code, 8 runs (111 to 113 atoms): 16 to 1,531 s each on one H200.", "search for forms on a learned potential, 6 runs (111 to 113 atoms): 30 to 319 s each on 16 vCPUs (AMD EPYC, Intel Xeon).", "r²SCAN single points on proposed structures in our DFT code, 6 runs (111 to 113 atoms): 113 to 737 s each on 16 vCPUs (AMD EPYC).", "r²SCAN single point, with a search for lower electronic states, in our DFT code, 12 runs (111 to 113 atoms): 20 to 34 s each on one H200.", "PBEsol single point, with a search for lower electronic states, in our DFT code, 12 runs (111 to 113 atoms): 13 to 26 s each on one H200.", "RPBE single point, with a search for lower electronic states, in our DFT code, 12 runs (111 to 113 atoms): 14 to 35 s each on one H200.", "r²SCAN relaxation in our DFT code, 12 runs (111 to 113 atoms): 9 to 17 s each on one H200."]}